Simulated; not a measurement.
{"property": "segregation of a dopant, solute or vacancy to a planar fault", "host": "W", "host_structure": "bcc", "fault": "coherent twin boundary on (1 1 2)", "guest": "Au on a site of W", "series": ["Guests on sites of W at the coherent twin boundary on (1 1 2) in bcc W"], "definition": "A segregation energy is that of the cell with the guest at a site, less that with it at the reference, 9.1 Å from the fault's middle. A negative one means that the fault binds the guest. The crystal is mirrored across the boundary.", "method": "r²SCAN, with plane waves and PAW, in a fixed periodic cell of 168 sites, in which the faults lie 18 Å apart and the guest 9.0 Å from its images. The learned potential PET-MAD, which knows no charge, relaxed 15 starts, with the guest or its neighbours pushed off each site. r²SCAN relaxed every atom, from each ideal site, keeping each start's symmetry, with each grain's centre held sideways, and also the joint centre of the two twin planes. The plane waves faded out smoothly about a cutoff of 420 eV, with Gaussian smearing of 0.2 eV, and energies are taken to zero width. It was relaxed on 4×4×1 k-points, and its energy is on 7×7×2. The DFT code's search for lower electronic states ran on each final structure, on the coarser mesh, and included magnetic ones. PBEsol and RPBE repeated the main sites as single points on r²SCAN's structures, at 330 and 330 eV. The structures were scaled by 0.995 for PBEsol and 1.009 for RPBE, which brings the pure host to that functional's own volume. There is no spin–orbit coupling, and no vibration or temperature. Neighbours are listed out to 3.35 Å, or to 1.22 times the nearest one's distance if that is more.", "known_errors": "These segregation energies haven't been checked against measurements. Wider or longer cells, or denser k-meshes, moved the energies of ten substitutional solutes in nonmagnetic elemental metals by 0.005 eV (5%) on average, and at most by 0.02. Larger cells weren't tried in compounds. A search with three times the starts and no symmetry changed one of 13 cases drawn at random, none of them an interstitial, by over 0.01 eV. That was Ni in TiN, by 0.06, which can leave its site in several directions. A metal's expansion is an estimate, corrected by the finer mesh's stress and a guessed stiffness, and can differ by 0.05 Å from its relaxed structure's.", "segregation_energy_on_the_site_nearest_the_fault's_middle_eV": {"r2SCAN": -0.496, "PBEsol": -0.462, "RPBE": -0.435}, "agreement": "The methods agree on the sign. They span 0.061, or 13% of their mean size.", "lowest_site_near_the_fault": {"height_ang": -1.37, "segregation_energy_eV": {"r2SCAN": -0.789, "PBEsol": -0.726, "RPBE": -0.707}}, "sites": [{"height_ang": 0.0, "segregation_energy_eV": {"r2SCAN": -0.496, "PBEsol": -0.462, "RPBE": -0.435}, "r2SCAN": {"without_the_guest": {"neighbours_ang": "2 W at 2.744, 6 W at 2.787, 4 W at 3.190, 2 W at 3.215", "bader_charge_e": 0.02}, "neighbours_ang": "1 W at 2.779, 2 W at 2.795, 4 W at 2.837, 1 W at 2.890, 4 W at 3.114, 2 W at 3.255", "move_off_the_site_ang": 0.08, "bader_charge_e": -1.06, "segregation_on_the_coarser_mesh_eV": -0.504}}, {"height_ang": -1.37, "segregation_energy_eV": {"r2SCAN": -0.789, "PBEsol": -0.726, "RPBE": -0.707}, "r2SCAN": {"without_the_guest": {"neighbours_ang": "1 W at 2.721, 2 W at 2.729, 3 W at 2.743, 2 W at 2.788, 1 W at 3.154, 2 W at 3.161, 2 W at 3.190", "bader_charge_e": -0.02}, "neighbours_ang": "1 W at 2.717, 2 W at 2.760, 2 W at 2.788, 1 W at 2.817, 2 W at 2.844, 1 W at 3.105, 2 W at 3.139, 2 W at 3.145", "move_off_the_site_ang": 0.04, "bader_charge_e": -1.08, "segregation_on_the_coarser_mesh_eV": -0.806}}, {"height_ang": -2.63, "segregation_energy_eV": {"r2SCAN": -0.152}, "r2SCAN": {"without_the_guest": {"neighbours_ang": "2 W at 2.729, 3 W at 2.743, 2 W at 2.752, 1 W at 2.785, 4 W at 3.163, 1 W at 3.172, 1 W at 3.215", "bader_charge_e": 0.0}, "neighbours_ang": "1 W at 2.763, 2 W at 2.784, 2 W at 2.796, 1 W at 2.805, 1 W at 2.814, 1 W at 2.827, 2 W at 3.085, 1 W at 3.144, 2 W at 3.164, 1 W at 3.238", "move_off_the_site_ang": 0.04, "bader_charge_e": -1.07, "segregation_on_the_coarser_mesh_eV": -0.173}}, {"height_ang": -7.81, "segregation_energy_eV": {"r2SCAN": 0.014}, "r2SCAN": {"without_the_guest": {"neighbours_ang": "7 W at 2.745, 1 W at 2.749, 6 W at 3.170", "bader_charge_e": 0.0}, "neighbours_ang": "7 W at 2.795, 1 W at 2.801, 6 W at 3.139", "move_off_the_site_ang": 0.0, "bader_charge_e": -1.07, "segregation_on_the_coarser_mesh_eV": 0.018}}, {"height_ang": -9.11, "role": "the reference", "stands_at_eV": 0.0, "r2SCAN": {"without_the_guest": {"neighbours_ang": "8 W at 2.745, 6 W at 3.169", "bader_charge_e": 0.0}, "neighbours_ang": "8 W at 2.796, 6 W at 3.138", "move_off_the_site_ang": 0.0, "bader_charge_e": -1.06}}], "relaxation_volume_at_the_reference_from_the_cell's_pressure_r2SCAN_ang3": 1.4, "clean_fault_r2SCAN": {"energy_mJ_per_m2": 827, "expansion_along_the_normal_ang": 0.09, "volume_for_each_site_ang3": 16.0}, "perfect_crystal_r2SCAN": {"space_group": "Im-3m (229)", "unstrained_cell_to_which_the_indices_refer": {"a_ang": 3.169, "b_ang": 3.169, "c_ang": 3.169, "alpha": 90.0, "beta": 90.0, "gamma": 90.0}, "bulk_modulus_at_fixed_shape_and_sites_GPa": 319}, "structures_r2SCAN": {"about": "The atoms are those nearest the guest, in Å from it, with z along the fault's normal.", "cell_ang": [[0.0, -8.963, 0.0], [8.233, 4.482, 0.0], [0.0, 0.0, 36.425]], "at_a_height_of_0.0_ang": ["Au 0.000 0.000 0.000", "W -2.779 0.000 0.000", "W -0.805 0.000 -2.677", "W -0.805 0.000 2.677", "W 1.044 -2.255 -1.368", "W 1.044 -2.255 1.368", "W 1.044 2.255 -1.368", "W 1.044 2.255 1.368", "W 2.890 0.000 0.000", "W -1.709 2.224 -1.354", "W -1.709 2.224 1.354", "W -1.709 -2.224 -1.354", "W -1.709 -2.224 1.354", "W 1.920 0.000 -2.628", "W 1.920 0.000 2.628", "W -3.560 0.000 -2.630", "W -3.560 0.000 2.630", "W 0.098 4.482 0.000", "W 0.108 -2.241 -3.943", "W 0.108 -2.241 3.943", "W 0.108 2.241 -3.943", "W 0.108 2.241 3.943", "W 3.767 -2.236 -1.377", "W 3.767 -2.236 1.377", "W 3.767 2.236 -1.377", "W 3.767 2.236 1.377"], "at_the_reference": ["Au 0.000 0.000 0.000", "W 2.795 0.000 -0.001", "W -2.795 0.000 0.001", "W -0.933 2.283 1.317", "W 0.933 2.283 -1.317", "W -0.933 -2.283 1.317", "W 0.933 -2.283 -1.317", "W -0.929 0.000 -2.640", "W 0.929 0.000 2.640", "W -1.811 2.218 -1.282", "W 1.811 2.218 1.282", "W -1.811 -2.218 -1.282", "W 1.811 -2.218 1.282", "W -1.808 0.000 2.566", "W 1.808 0.000 -2.566", "W -3.658 -2.240 1.300", "W 3.658 2.240 -1.300", "W 0.000 -4.482 0.000", "W -3.658 2.240 1.300", "W 3.658 -2.240 -1.300", "W 3.665 0.000 2.593", "W -3.665 0.000 -2.593", "W 0.006 2.242 3.894", "W -0.006 2.242 -3.894", "W 0.006 -2.242 3.894", "W -0.006 -2.242 -3.894"]}, "run_times": ["r²SCAN relaxation of the perfect crystal, in the DFT code (1 atoms): 11 s on 8 vCPUs (AMD EPYC).", "a search of a boundary's structures on the learned potential PET-MAD (28 atoms): 39 s on 16 vCPUs (Intel Xeon).", "r²SCAN relaxation of a fault, with single points of it and of the perfect crystal, in the DFT code (28 atoms): 978 s on 16 vCPUs (AMD EPYC).", "a search of a guest's sites and forms on the learned potential PET-MAD (168 atoms): 45 s on 16 vCPUs (Intel Xeon).", "r²SCAN runs of the wide cell without a guest, in the DFT code, 2 runs (168 atoms): 222 to 742 s each on 16 vCPUs (AMD EPYC, Intel Xeon).", "r²SCAN relaxation and single point of a guest at one site, in the DFT code, 5 runs (168 atoms): 72 to 94 s each on one H100.", "PBEsol search for the perfect crystal's volume, in the DFT code (1 atoms): 5 s on 8 vCPUs (AMD EPYC).", "PBEsol single points on r²SCAN's structures, in the DFT code, 3 runs (168 atoms): 1,081 to 1,345 s each on 16 vCPUs (AMD EPYC, Intel Xeon 6975P-C).", "RPBE search for the perfect crystal's volume, in the DFT code (1 atoms): 5 s on 8 vCPUs (AMD EPYC).", "RPBE single points on r²SCAN's structures, in the DFT code, 3 runs (168 atoms): 1,307 to 1,875 s each on 16 vCPUs (AMD EPYC, Intel Xeon)."]}